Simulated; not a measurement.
{"series": "Paramagnetic interstitials in α-Al₂O₃, at the charge 0", "what_changes": "what is there (a small v is a vacancy)", "about": "These values are gathered from the members' own records, and the series may have further members that aren't given here. A pair of members is compared in the methods that have both. The methods disagree on it if two put it in opposite orders, each by more than any stated margin, and it's otherwise too close to tell if one is within that margin. Signs are counted likewise. A percentage is null where the mean size is within the margin. Agreement between methods doesn't show that they're right.", "quantities": [{"quantity": "the principal hyperfine coupling of ²⁷Al, for the shell and along the axis where it's largest in HSE06, in MHz", "methods_and_checks": ["These are calculated by DFT in VASP, in HSE06, a dielectric-dependent PBE0, r²SCAN and PBEsol, all at HSE06's static structure, with no spin–orbit coupling. Even in the hybrids, a small isotropic part can be off by tens of per cent or more for that reason, as each record's tests on radicals show. Each cell has one k-point. For the same spin density a coupling goes as 1/S. Against measured couplings, HSE06's median error in size was 7% for nuclei other than transition-metal guests' own, which passed our check, and 39% for those, which missed it: d³ and d⁵ ions were too small, and the d⁷ and d⁸ ions of Co, Ni and Cu too large."], "members": [{"member": "Ag_i, S = 1/2", "note": "never the lowest charge", "HSE06": 1356.0, "DD-PBE0": 1415.0, "r²SCAN": 1289.0, "PBEsol": 1067.0}, {"member": "Al_i, S = 1/2", "note": "perhaps not the lowest state", "HSE06": 787.0, "DD-PBE0": 785.0, "r²SCAN": 775.0, "PBEsol": 794.0}, {"member": "Au_i, S = 1/2", "note": "never the lowest charge", "HSE06": 154.0, "DD-PBE0": 158.0, "r²SCAN": 150.0, "PBEsol": 140.0}, {"member": "Co_i, S = 1/2", "note": "never the lowest charge", "HSE06": -391.0, "DD-PBE0": -492.0, "r²SCAN": -356.0, "PBEsol": -174.0}, {"member": "Cu_i, S = 1/2", "note": "never the lowest charge", "HSE06": 1230.0, "DD-PBE0": 1309.0, "r²SCAN": 1092.0, "PBEsol": 870.0}, {"member": "Fe_i, S = 1", "HSE06": -63.3, "DD-PBE0": -67.0, "r²SCAN": -54.0, "PBEsol": -50.9}, {"member": "H_i, S = 1/2", "note": "never the lowest charge", "HSE06": -30.0, "DD-PBE0": -31.1, "r²SCAN": -30.4, "PBEsol": -19.3}, {"member": "Ir_i, S = 1/2", "note": "the PAW file's error in its metal's a is large; never the lowest charge", "HSE06": -58.1, "DD-PBE0": -64.5, "r²SCAN": -57.0, "PBEsol": -38.4}, {"member": "N_i, S = 1/2", "HSE06": 61.1, "DD-PBE0": 60.1, "r²SCAN": 61.4, "PBEsol": 69.2}, {"member": "Rh_i, S = 1/2", "HSE06": -72.1, "DD-PBE0": -77.9, "r²SCAN": -83.2, "PBEsol": -50.8}, {"member": "Ru_i, S = 1", "note": "another state is close", "HSE06": -27.2, "DD-PBE0": -28.2, "r²SCAN": -25.7, "PBEsol": -23.2}, {"member": "Ta_i, S = 1/2", "note": "the PAW file's error in its metal's a is large", "HSE06": -89.8, "DD-PBE0": -93.2, "r²SCAN": -107.0, "PBEsol": -65.7}], "agreement": {"margin": 1.0, "all methods": {"on_each_member's_sign": {"agree": 12, "disagree": 0}, "on_each_pair's_order": {"agree": 63, "disagree": 2, "too_close_to_tell": 1}}, "DD-PBE0 against HSE06": {"on_each_member's_sign": {"agree": 12, "disagree": 0}, "on_each_pair's_order": {"agree": 66, "disagree": 0}, "mean_difference": 1.38, "mean_absolute_difference_as_percent_of_the_mean_size": 6.2, "mean_absolute_difference_in_changes_between_members_as_percent_of_their_mean_size": 6.9}, "r²SCAN against HSE06": {"on_each_member's_sign": {"agree": 12, "disagree": 0}, "on_each_pair's_order": {"agree": 65, "disagree": 1}, "mean_difference": -16.9, "mean_absolute_difference_as_percent_of_the_mean_size": 6.9, "mean_absolute_difference_in_changes_between_members_as_percent_of_their_mean_size": 7.3}, "PBEsol against HSE06": {"on_each_member's_sign": {"agree": 12, "disagree": 0}, "on_each_pair's_order": {"agree": 64, "disagree": 1, "too_close_to_tell": 1}, "mean_difference": -28.2, "mean_absolute_difference_as_percent_of_the_mean_size": 22.9, "mean_absolute_difference_in_changes_between_members_as_percent_of_their_mean_size": 24.7}}}, {"quantity": "the principal hyperfine coupling of ¹⁷O, for the shell and along the axis where it's largest in HSE06, in MHz", "methods_and_checks": ["These are calculated by DFT in VASP, in HSE06, a dielectric-dependent PBE0, r²SCAN and PBEsol, all at HSE06's static structure, with no spin–orbit coupling. Even in the hybrids, a small isotropic part can be off by tens of per cent or more for that reason, as each record's tests on radicals show. Each cell has one k-point. For the same spin density a coupling goes as 1/S. Against measured couplings, HSE06's median error in size was 7% for nuclei other than transition-metal guests' own, which passed our check, and 39% for those, which missed it: d³ and d⁵ ions were too small, and the d⁷ and d⁸ ions of Co, Ni and Cu too large."], "members": [{"member": "Ag_i, S = 1/2", "note": "never the lowest charge", "HSE06": -182.0, "DD-PBE0": -184.0, "r²SCAN": -184.0, "PBEsol": -170.0}, {"member": "Al_i, S = 1/2", "note": "perhaps not the lowest state", "HSE06": -95.7, "DD-PBE0": -95.7, "r²SCAN": -97.1, "PBEsol": -96.2}, {"member": "Au_i, S = 1/2", "note": "never the lowest charge", "HSE06": -179.0, "DD-PBE0": -185.0, "r²SCAN": -177.0, "PBEsol": -161.0}, {"member": "Co_i, S = 1/2", "note": "never the lowest charge", "HSE06": 52.4, "DD-PBE0": 64.6, "r²SCAN": 53.1, "PBEsol": 24.7}, {"member": "Cu_i, S = 1/2", "note": "never the lowest charge", "HSE06": -233.0, "DD-PBE0": -236.0, "r²SCAN": -234.0, "PBEsol": -204.0}, {"member": "Fe_i, S = 1", "HSE06": -23.9, "DD-PBE0": -23.3, "r²SCAN": -26.2, "PBEsol": -27.7}, {"member": "H_i, S = 1/2", "note": "never the lowest charge", "HSE06": -58.5, "DD-PBE0": -59.4, "r²SCAN": -61.7, "PBEsol": -56.5}, {"member": "Ir_i, S = 1/2", "note": "the PAW file's error in its metal's a is large; never the lowest charge", "HSE06": -89.1, "DD-PBE0": -89.0, "r²SCAN": -94.6, "PBEsol": -91.1}, {"member": "N_i, S = 1/2", "HSE06": -175.0, "DD-PBE0": -181.0, "r²SCAN": -190.0, "PBEsol": -147.0}, {"member": "Rh_i, S = 1/2", "HSE06": -76.5, "DD-PBE0": -76.0, "r²SCAN": -81.7, "PBEsol": -80.2}, {"member": "Ru_i, S = 1", "note": "another state is close", "HSE06": -47.4, "DD-PBE0": -47.1, "r²SCAN": -50.3, "PBEsol": -49.8}, {"member": "Ta_i, S = 1/2", "note": "the PAW file's error in its metal's a is large", "HSE06": -28.2, "DD-PBE0": -27.7, "r²SCAN": -30.9, "PBEsol": -29.8}], "agreement": {"margin": 1.0, "all methods": {"on_each_member's_sign": {"agree": 12, "disagree": 0}, "on_each_pair's_order": {"agree": 63, "disagree": 2, "too_close_to_tell": 1}}, "DD-PBE0 against HSE06": {"on_each_member's_sign": {"agree": 12, "disagree": 0}, "on_each_pair's_order": {"agree": 65, "disagree": 0, "too_close_to_tell": 1}, "mean_difference": -0.308, "mean_absolute_difference_as_percent_of_the_mean_size": 2.6, "mean_absolute_difference_in_changes_between_members_as_percent_of_their_mean_size": 4.7}, "r²SCAN against HSE06": {"on_each_member's_sign": {"agree": 12, "disagree": 0}, "on_each_pair's_order": {"agree": 64, "disagree": 2}, "mean_difference": -3.21, "mean_absolute_difference_as_percent_of_the_mean_size": 3.5, "mean_absolute_difference_in_changes_between_members_as_percent_of_their_mean_size": 4.5}, "PBEsol against HSE06": {"on_each_member's_sign": {"agree": 12, "disagree": 0}, "on_each_pair's_order": {"agree": 66, "disagree": 0}, "mean_difference": 3.94, "mean_absolute_difference_as_percent_of_the_mean_size": 10.5, "mean_absolute_difference_in_changes_between_members_as_percent_of_their_mean_size": 18.0}}}]}